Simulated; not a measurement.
{"property": "nucleation of a metal on a surface: a small cluster, flat against heaped", "metal": "Cu", "atoms": 4, "substrate": "Cu(100)", "series": ["Cu clusters on Cu(100), by the number of atoms", "Clusters of 4 atoms on Cu(100), by the metal", "Clusters of 4 Cu atoms, by the substrate"], "slab": "The slab was cut from the bulk crystal, and its lowest 32 atoms are held. Its cell has 80 atoms.", "method": "Plane-wave PAW DFT, with a dipole correction, a 3×3 k-mesh and 0.15 eV of Gaussian smearing, from which the energies are extrapolated to none. r²SCAN+rVV10 (cutoff 450 eV) chose the structures. RPBE (420 eV) and PBEsol (420 eV) relaxed those again wherever they give a value, with no wider search. Each of these has its own lattice constant. In the DFT code each final energy had a search for lower electronic states with collinear spins, which doesn't try every magnetic order. There is no spin–orbit, zero-point or thermal term, and no vibrations were calculated. The free atom is in each method's lowest state, which needn't be the real atom's.", "search": "The learned potentials PET-MAD-S v1.6.0 and PET-OMat-S v1.0.0 (with D3) relaxed 216 random, grown and altered starts, and any that split or came within 4.3 Å of its periodic image was dropped. r²SCAN+rVV10 at 450 eV on a 2×2 k-mesh shifted off Γ began to relax 12 of their low structures, and went on with 3, of which 1 had the full settings. A potential also chose some of the relaxations' steps, but every structure here ends on DFT's own forces (at most 0.06 eV/Å, or 0.08 in the other relaxed methods).", "definitions": "A cluster is heaped if an atom sits on top of others, or stands over 1.2 Å above one and clearly further from the slab, so an upright one counts. Any other is called flat, and can be tilted, puckered or even three-dimensional. Either may be a saddle. One under which a bond of the slab has parted counts apart, as reacted. Reactions, alloying and defects weren't searched for. But for their difference, the energies are of the lower of flat and heaped, and a positive binding is a gain.", "known_errors": "This method missed our own marks against measurements. In r²SCAN+rVV10, dimers' binding on metals had a median error of 47% (0.09 eV; always guessing the measured median gives 34%), too strong in 6 of 14, with the right sign in 10 of 11 changes over 0.1 eV. Lone atoms' binding, nearly all on metals, had a median error of 26% (0.53 eV; always guessing the measured median gives 15%), too strong in 21 of 26, with the right sign in 48 of 62 changes over 0.1 eV. Whether the flat cluster of six is the lower gave the observed wetting in 50 of 59 pairs, and wrongly said 'wets' in 9 and 'does not wet' in 0, while guessing that metals alone are wetted gets 50. No nitride, silica or passivated face was among these. A search of twice the effort from another seed, on 25 random pairs of this sort, ended over 0.1 eV lower for 8 of 129 structures and as much higher for 1 (by at most 1.2 eV, or 11% of that one's binding against free atoms). It found 6 forms that the first hadn't, and missed 3. With a denser mesh (and a metal one layer thicker) or a wider sheet, the binding per atom of 12 clusters of four against free atoms moved by at most 0.09 eV (2%). Heaped less flat moved by at most 0.11 eV (10% of its mean size), but for one case whose new search missed the lowest heap, by 2.0 eV.", "doubts": ["Some of these results are doubtful; see the notes after them."], "energies_eV": {"binding per atom, against lone adatoms": {"r²SCAN+rVV10": 0.34, "RPBE": 0.26, "PBEsol": 0.34}, "binding of the last atom, against a lone adatom": {"r²SCAN+rVV10": 0.54, "RPBE": 0.4, "PBEsol": 0.55}, "energy per atom over the bulk metal": {"r²SCAN+rVV10": 0.39, "RPBE": 0.29, "PBEsol": 0.37}, "binding per atom, against free atoms": {"r²SCAN+rVV10": 3.75, "RPBE": 2.75, "PBEsol": 3.7}, "binding against two clusters, of 2 and 2 atoms": {"r²SCAN+rVV10": 0.61, "RPBE": 0.47, "PBEsol": 0.61}}, "agreement_on_the_sign": {"binding per atom, against lone adatoms": "all 3 methods agree"}, "forms_not_found": {"heaped": "Of the heaped structures that r²SCAN+rVV10 followed, 2 became flat and 1 fell apart."}, "structures_in_r²SCAN+rVV10": {"surface_cell_ang": [[10.07, 0.0], [0.0, 10.07]], "flat": {"shape": "planar", "raised_atoms": 0, "distances_between_neighbours_ang": [2.46, 2.46, 2.46, 2.46], "each_atom's_nearest_in_the_slab_ang": ["Cu 2.40, Cu 2.43, Cu 2.43, Cu 2.44", "Cu 2.40, Cu 2.43, Cu 2.43, Cu 2.44", "Cu 2.40, Cu 2.43, Cu 2.43, Cu 2.44", "Cu 2.40, Cu 2.43, Cu 2.43, Cu 2.44"], "heights_over_the_clean_slab's_highest_atom_but_H_ang": [1.63, 1.63, 1.63, 1.63], "largest_move_of_a_slab_atom_but_H_ang": 0.08, "bader_charge_e": -0.07, "atoms'_Hirshfeld_moments_muB": [0.0, 0.0, 0.0, 0.0], "moment_of_the_cell_muB": 0.0, "work_function_eV": 4.42, "binding_within_the_cluster_lifted_off_and_frozen_eV": 5.69, "binding_of_that_frozen_cluster_to_the_slab_eV": 9.31, "distance_to_its_periodic_image_ang": 7.6, "atoms_from_its_middle_ang": ["Cu 1.23 -1.23 0.00", "Cu -1.23 1.23 0.00", "Cu 1.23 1.23 0.00", "Cu -1.23 -1.23 0.00"], "nearest_slab_atoms_ang": ["Cu 0.00 0.00 -1.66", "Cu 2.59 0.00 -1.59", "Cu 0.00 -2.59 -1.59", "Cu 0.00 2.59 -1.59", "Cu -2.59 0.00 -1.59", "Cu 2.53 2.53 -1.60", "Cu -2.53 -2.53 -1.60", "Cu 2.53 -2.53 -1.60", "Cu -2.53 2.53 -1.60", "Cu 1.26 1.26 -3.38", "Cu 1.26 -1.26 -3.38", "Cu -1.26 -1.26 -3.38", "Cu -1.26 1.26 -3.38"]}}, "lone_adatom": {"binding_against_the_free_atom_eV": {"r²SCAN+rVV10": 3.41, "RPBE": 2.49, "PBEsol": 3.36}, "in_r²SCAN+rVV10": {"each_atom's_nearest_in_the_slab_ang": ["Cu 2.38, Cu 2.38, Cu 2.38, Cu 2.38"], "heights_over_the_clean_slab's_highest_atom_but_H_ang": [1.57], "largest_move_of_a_slab_atom_but_H_ang": 0.04, "bader_charge_e": -0.02, "atoms'_Hirshfeld_moments_muB": [0.0], "moment_of_the_cell_muB": 0.0, "work_function_eV": 4.44}}, "free_atom's_unpaired_electrons": {"r²SCAN+rVV10": 1.0, "RPBE": 1.0, "PBEsol": 1.0}, "bulk_metal_cohesive_energy_eV": {"r²SCAN+rVV10": 4.14, "RPBE": 3.04, "PBEsol": 4.08}, "clean_slab_in_r²SCAN+rVV10": {"work_function_eV": 4.6}, "other_runs": "Those of the lone adatom, the clean slab and the other references are in this pair's record of two atoms, and each smaller cluster's in its own.", "notes_on_the_results": {"doubts": ["With 4 Cu a learned potential gave a lower structure that came too near its periodic image, such as an endless chain, so a larger cell may hold a lower and longer shape."]}, "run_times": ["search for a cluster's structures on the learned potential PET-MAD-S v1.6.0 (84 atoms): 513 s on 8 vCPUs (AMD EPYC).", "search for a cluster's structures on the learned potential PET-OMat-S v1.0.0 (84 atoms): 337 s on 8 vCPUs (AMD EPYC).", "r²SCAN+rVV10 points of a first look at a cluster (first steps chosen on PET-MAD-S v1.6.0, corrected to them), in the DFT code, 5 runs (84 atoms): 84 to 138 s each on 8 vCPUs (AMD EPYC, Intel Xeon).", "r²SCAN+rVV10 points of a first look at a cluster (first steps chosen on PET-OMat-S v1.0.0, corrected to them), in the DFT code, 7 runs (84 atoms): 94 to 209 s each on 8 vCPUs (AMD EPYC, Intel Xeon).", "r²SCAN+rVV10 points that relax a cluster (first steps chosen on PET-OMat-S v1.0.0, corrected to them), in the DFT code, 2 runs (84 atoms): 208 to 604 s each on 8 vCPUs (Intel Xeon).", "r²SCAN+rVV10 points that relax a cluster, with the search for lower states (first steps chosen on PET-MAD-S v1.6.0, corrected to them), in the DFT code (84 atoms): 794 s on 16 vCPUs (AMD EPYC).", "RPBE points that relax a cluster, with the search for lower states (first steps chosen on PET-MAD-S v1.6.0, corrected to them), in the DFT code (84 atoms): 361 s on 16 vCPUs (Intel Xeon).", "PBEsol points that relax a cluster, with the search for lower states (first steps chosen on PET-MAD-S v1.6.0, corrected to them), in the DFT code (84 atoms): 245 s on 16 vCPUs (AMD EPYC).", "r²SCAN+rVV10 single points of a cluster lifted off its slab, with the search for lower states, in the DFT code (4 atoms): 183 s on 8 vCPUs (Intel Xeon)."]}